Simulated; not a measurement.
{"formula": "FrInO2", "space_group": "I-42d", "property": "relaxed structure and formation energy", "method": {"name": "r²SCAN", "program": "dft", "known_error": "On oxides and halides in our tests, it missed measured formation enthalpies by 0.07 eV per atom and volumes by 1% on average."}, "notes": ["A learned potential took the relaxation's first steps, and DFT finished it. No distortion of lower symmetry was looked for, except any that an order of spins or orbitals brings, so the crystal may be unstable against one.", "The values with spin–orbit coupling rest on a further run, with no atom moved. All the others leave it out.", "The hull is built from a list of measured and predicted phases of these elements, in the same method. Most of those were relaxed by a learned potential and then loosely by DFT, which in a few left the potential's cell as it was.", "Nearly all the compounds of Fr from which the hull is built are copies of like elements' compounds, so a missing competing phase is likelier than usual.", "Francium has no stable isotope, so this crystal is radioactive.", "The gap of an oxide of Zn, Cd, In or tetravalent Sn in r²SCAN is often half the real one."], "structure": {"cell": {"a": 6.4, "c": 8.552}, "sites": [["Fr", "4a", 0, 0, 0], ["In", "4b", 0, 0, 0.5], ["O", "8d", 0.3848, 0.25, 0.125]], "relaxed_in": "r²SCAN", "before_relaxation": {"source": "a guess, made by putting other elements into another crystal's structure, with its cell estimated from like compounds, by learned potentials and a fit to DFT's volumes", "space_group": "I-42d", "cell": {"a": 6.42, "c": 8.51}, "sites": [["Fr", "4a", 0, 0, 0], ["In", "4b", 0, 0, 0.5], ["O", "8d", 0.3735, 0.25, 0.125]]}}, "values": {"formation_energy_eV_per_atom": -1.623, "energy_above_hull_meV_per_atom": 1, "band_gap_eV": 2.23, "gap_is_direct": true, "least_direct_gap_eV": 2.23, "density_g_per_cm3": 7.01, "volume_Å3_per_atom": 21.89, "magnetic_order": "none", "formation_energy_with_spin_orbit_eV_per_atom": -1.625, "band_gap_with_spin_orbit_eV": 2.22, "least_direct_gap_with_spin_orbit_eV": 2.22, "dimensions_of_bonding": 3, "is_polar": false, "nearest_neighbours_Å": {"In–O": 2.06, "Fr–O": 3.13}, "neighbours": {"Fr": "8 O (4 at 3.13 and 4 at 3.66 Å) [4 more O at 4.38 Å]", "In": "4 O at 2.06 Å [InO₄ tetrahedron, angles 106 to 117°]", "O": "2 In at 2.06 Å (138° apart) and 4 Fr (2 at 3.13 and 2 at 3.66 Å)"}, "shortest_distances_of_other_pairs_Å": {"Fr–Fr": 3.85, "Fr–In": 3.85, "In–In": 3.85}, "lowest_mixture_of_other_formulas": [{"formula": "FrIn3O5", "space_group": "Pnma", "share_of_atoms": 0.562, "formation_energy_eV_per_atom": -1.763, "structure_is_by_analogy": true}, {"formula": "Fr3InO3", "space_group": "P2_1/c", "share_of_atoms": 0.438, "formation_energy_eV_per_atom": -1.444, "structure_is_by_analogy": true}], "energy_above_that_mixture_meV_per_atom": 1}, "notes_on_the_results": {"notes": ["Through its 4 O, In shares corners with 4 In (In–O–In 138°). That count leaves out Fr.", "The formation energy is relative to bcc Fr (a calculated form, as the solid has never been made), tetragonal In and O₂ molecules.", "Another structure of this formula, one built by analogy with a form of CsInO₂, in space group P6_3/mmc, lies 110 meV per atom above the crystal.", "The relaxed crystal is itself among the listed phases, one built by analogy with a form of CsInO₂.", "No moments survive from a start with parallel spins.", "The band gap is direct, at Γ."]}, "run_times": {"relaxation_and_ground_state": ["The learned potential PET-MAD, first guess at the structure, which DFT may not use (8 atoms): 13 s on 4 vCPUs (Intel Xeon).", "r²SCAN single point, 3 runs (8 atoms): from 3 s (45 k-points) to 34 s (75 k-points, spin-polarised) on 4 vCPUs, summing to 43 s.", "r²SCAN relaxation (8 atoms, 75 k-points, 4 steps): 28 s on 4 vCPUs (Intel Xeon).", "r²SCAN single point with band energies, 2 runs (8 atoms, 75 k-points): 5 s (bands at 4 k-points) and 11 s (bands at 59 k-points) on 4 vCPUs (AMD EPYC).", "r²SCAN+SOC single point with band energies (8 atoms, 45 k-points, bands at 10 k-points): 30 s on 4 vCPUs (AMD EPYC).", "Together these used 8.7 vCPU-minutes."]}}